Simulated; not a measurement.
{"formula": "Ba8AgAs5", "space_group": "I-4", "property": "effective masses", "method": {"name": "r²SCAN+rVV10 without spin–orbit coupling or phonons, as the bare bands' conductivity masses, averaged over each edge's carriers at 300 K", "program": "The DFT code and BoltzTraP2 26.3.1", "known_error": "In our tests against HSE06 with spin–orbit coupling, r²SCAN's mean masses were 8% off for the electrons of 12 semiconductors and 13% off for the holes of nine, which were mostly too light."}, "notes": ["A carrier's mass is the harmonic mean over directions.", "The distance to the next band is the least at one k-point, among the states within 0.1 eV of the edge.", "Coordinates of k are in the reciprocal axes of the conventional cell.", "The remaining notes are on the crystal's structure and ground state.", "The gap in r²SCAN+rVV10 is typically 20 to 30% too narrow, by our tests."], "caution": "Some of these results are doubtful; see the notes after them.", "structure": {"cell": {"a": 9.985, "c": 9.905}, "sites": [["Ba", "8g", 0.0687, 0.1876, 0.3142], ["Ba", "8g", 0.0787, 0.3341, 0.9436], ["Ag", "2a", 0, 0, 0], ["As", "2c", 0, 0.5, 0.25], ["As", "8g", 0.1314, 0.254, 0.6269]], "relaxed_in": "r²SCAN+rVV10", "starting_structure": "a guess, made by putting other elements into another crystal's structure, and relaxing or resizing it with learned potentials"}, "values": {"electron_mass_mₑ": 1.4, "electron_masses_by_direction_mₑ": {"in the ab plane": 9.7, "along c": 0.51}, "electron_density_of_states_mass_mₑ": 6.2, "effective_density_of_conduction_states_at_300_K_per_cm3": 3.8e+20, "conduction_bottom_at": "zone-boundary point k = (0.5, 0.5, 0.5)", "distance_to_the_next_conduction_band_eV": 0.04, "hole_mass_mₑ": 2.5, "hole_masses_by_direction_mₑ": {"in the ab plane": 3.1, "along c": 1.8}, "hole_density_of_states_mass_mₑ": 8.2, "effective_density_of_valence_states_at_300_K_per_cm3": 5.9e+20, "valence_top_at": "near k = (0.17, 0.5, 0)", "distance_to_the_next_valence_band_eV": 0.01}, "ground_state": {"method": "r²SCAN+rVV10", "program": "dft", "energy_above_hull_meV_per_atom": 0, "magnetic_order": "none"}, "notes_on_the_results": {"notes": ["HSE06 puts the conduction bottom near k = (0.5, 0.25, 0.5), so the electrons' masses may differ from these.", "HSE06 puts the valence top at Γ, so the holes' masses may differ from these."]}, "run_times": {"this_property": ["r²SCAN+rVV10 single point with band energies, 6 runs (14 atoms, 3×3×3 k-mesh): from 10 s (bands at 20 k-points) to 72 s (bands at 320 k-points) on 16 vCPUs (AMD EPYC), summing to 4.2 min.", "r²SCAN+rVV10 single point with band energies (14 atoms, 3×3×3 k-mesh, bands at 2 k-points): 13 s on 4 vCPUs (AMD EPYC).", "BoltzTraP2, band interpolation and Boltzmann transport (14 atoms, 10 bands, 648 irreducible k-points): 11 s on 4 vCPUs (Intel Xeon).", "Together these used 69 vCPU-minutes."]}}